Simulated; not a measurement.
{"material": "amorphous As₂₀Ge₁₀Se₅₇.₄S₁₂.₆", "family": "chalcogenide glasses", "design": {"Ge": 10, "As": 20, "Sb": 0, "Si": 0, "Ga": 0, "chalcogens": {"Se": 82, "S": 18}}, "nominal_atomic_percent": {"As": 20, "Ge": 10, "Se": 57.4, "S": 12.6}, "method": "One small cell of this glass, which a learned potential quenched from the melt. r²SCAN-D3 in the DFT code relaxed the atoms without spin, in a cell whose volume the potential had set, and HSE06 was run on the result. A gap lies between a cell's highest filled and lowest empty levels at Γ. The gap without tail states leaves about four orbitals per hundred atoms out of each band. The formation energy is from the elements' crystals, with no correction. The quench is many orders of magnitude faster than any real melt's, and the glass has no hydrogen or pores, so a deposited film may be denser or lighter. This composition may crystallise or unmix when it is really melted. In tests r²SCAN-D3 lowered the potential's resting cells by 20 to 75 meV/atom, so the potential's structures are approximate.", "check_against_measurements": "None of these values has been checked against measurements.", "atoms_in_the_cell": {"As": 16, "Ge": 8, "S": 10, "Se": 45}, "shows_crystalline_order": false, "formation_energy_ev_per_atom": -0.083, "r2scan_gap_ev": 0.66, "r2scan_gap_without_tail_states_ev": 1.801, "hse06_gap_ev": 1.179, "hse06_gap_without_tail_states_ev": 2.37, "relaxation": {"converged": true, "steps": 36, "energy_change_ev": -2.469, "largest_force_left_ev_per_angstrom": 0.021}, "structure_from_the_learned_potential": {"cubic_cell_side_angstrom": 13.463, "positions_angstrom": {"As": [[9.771, 5.594, 8.065], [3.126, 9.719, 12.295], [8.986, 2.063, 2.763], [12.772, 10.584, 3.068], [8.898, 4.49, 0.227], [12.62, 13.417, 9.654], [4.035, 6.453, 11.814], [12.959, 7.844, 5.447], [8.933, 9.741, 2.642], [1.982, 10.114, 5.302], [6.609, 7.681, 3.641], [3.87, 4.76, 5.112], [2.648, 3.992, 0.573], [10.283, 4.548, 5.024], [0.847, 7.108, 13.062], [9.714, 12.24, 0.139]], "Ge": [[2.55, 13.298, 10.503], [6.003, 3.078, 1.42], [10.361, 9.908, 11.528], [11.015, 6.454, 11.674], [4.368, 1.287, 5.224], [4.622, 12.674, 7.881], [3.816, 5.765, 8.455], [12.182, 8.074, 8.832]], "S": [[7.862, 7.927, 1.768], [4.642, 8.299, 13.144], [4.729, 4.86, 0.994], [1.411, 8.194, 4.229], [10.922, 10.306, 0.206], [0.493, 8.108, 7.473], [12.576, 6.264, 10.081], [8.472, 5.151, 6.274], [11.044, 1.601, 9.634], [10.367, 3.452, 1.619]], "Se": [[1.949, 4.296, 8.252], [7.662, 11.509, 1.631], [4.739, 0.502, 9.871], [11.733, 0.369, 12.883], [10.173, 4.241, 11.672], [6.751, 12.662, 6.768], [1.673, 5.999, 1.562], [9.155, 7.888, 11.296], [3.178, 1.877, 3.233], [4.447, 6.73, 6.392], [1.616, 4.369, 5.931], [4.113, 11.703, 13.284], [7.734, 10.753, 8.554], [10.187, 7.947, 7.564], [10.555, 12.551, 7.053], [2.299, 13.142, 12.871], [11.955, 10.053, 5.283], [4.598, 8.892, 2.929], [0.973, 1.51, 9.938], [11.696, 4.577, 6.988], [7.472, 2.652, 13.085], [5.711, 4.592, 9.33], [12.963, 0.196, 1.382], [4.377, 10.176, 4.854], [2.849, 0.033, 6.532], [12.324, 10.019, 10.2], [8.976, 11.813, 11.323], [6.3, 6.083, 11.04], [4.773, 1.075, 1.702], [1.414, 11.654, 3.548], [12.803, 13.179, 7.232], [11.984, 7.05, 0.287], [9.463, 0.726, 8.38], [2.483, 4.185, 11.655], [1.264, 9.372, 0.343], [5.128, 3.17, 6.437], [4.001, 10.481, 8.615], [7.821, 9.44, 4.779], [10.06, 2.139, 4.928], [11.524, 12.677, 2.968], [3.139, 7.536, 9.864], [1.841, 11.255, 9.459], [6.327, 9.109, 8.056], [6.226, 13.445, 4.563], [7.257, 3.658, 3.337]]}}, "structure_relaxed_by_dft": {"cubic_cell_side_angstrom": 13.463, "positions_angstrom": {"As": [[9.872, 5.739, 8.09], [2.599, 9.382, 12.273], [8.858, 2.289, 2.742], [13.17, 11.209, 3.208], [8.644, 4.468, 0.121], [12.954, 0.065, 9.104], [3.878, 6.293, 11.649], [13.029, 8.274, 5.53], [9.58, 8.926, 2.779], [2.412, 10.175, 5.247], [6.522, 7.764, 2.95], [4.152, 4.674, 5.008], [2.489, 4.01, 0.79], [10.08, 4.798, 5.075], [0.47, 6.976, 13.211], [9.056, 11.697, 0.692]], "Ge": [[2.658, 13.11, 10.371], [5.809, 3.117, 1.46], [10.019, 9.859, 11.496], [10.774, 6.329, 11.581], [4.342, 1.24, 5.215], [4.856, 12.543, 7.839], [3.651, 5.495, 8.33], [12.039, 8.249, 8.867]], "S": [[7.996, 8.238, 1.279], [3.989, 7.79, 13.25], [4.51, 4.917, 1.248], [1.527, 8.196, 4.458], [10.698, 10.256, 0.144], [0.442, 8.264, 7.653], [12.38, 6.327, 10.03], [8.363, 5.074, 6.562], [11.329, 1.423, 9.965], [10.207, 3.68, 1.573]], "Se": [[1.913, 3.921, 7.869], [9.236, 11.324, 3.054], [4.886, 0.336, 9.872], [10.18, 0.362, 0.392], [9.872, 4.145, 11.527], [6.874, 13.153, 6.631], [1.24, 5.837, 1.739], [8.972, 7.762, 11.127], [3.023, 2.006, 3.359], [4.454, 6.592, 6.44], [1.81, 4.225, 5.55], [3.976, 11.148, 13.106], [8.2, 11.264, 8.736], [10.169, 8.127, 7.452], [10.774, 13.109, 7.023], [2.411, 12.835, 12.735], [12.647, 10.706, 5.518], [5.382, 9.881, 2.76], [1.097, 1.468, 10.235], [11.682, 4.704, 6.892], [7.245, 2.526, 13.132], [5.311, 4.15, 9.466], [12.442, 0.079, 0.851], [4.789, 9.881, 5.039], [2.989, 13.327, 6.588], [12.045, 10.14, 10.288], [8.225, 11.352, 11.098], [6.077, 5.721, 11.015], [4.5, 1.152, 1.721], [2.13, 11.478, 3.281], [12.807, 0.775, 6.744], [11.606, 6.839, 0.283], [9.675, 1.138, 8.497], [2.461, 4.366, 11.857], [0.796, 9.257, 0.419], [5.281, 3.082, 6.406], [4.638, 10.241, 8.482], [8.211, 8.191, 4.631], [10.074, 2.425, 4.787], [12.667, 0.105, 3.188], [2.949, 7.327, 9.744], [1.946, 11.293, 9.169], [6.914, 9.466, 8.039], [6.134, 13.426, 4.384], [7.097, 3.919, 3.247]]}}, "run_times": ["a learned potential's quench at 0.5 K/ps in LAMMPS, 4 melts to a run, 4 runs (399 to 401 atoms): 5,159 to 6,015 s each on 4 vCPUs (AMD EPYC).", "a learned potential's quench of 6 small cells in LAMMPS (80 atoms): 203 s on 4 vCPUs (AMD EPYC).", "r²SCAN-D3 relaxation, 6 runs (79 to 80 atoms): 315 to 460 s each on 16 vCPUs (AMD EPYC, Intel Xeon).", "r²SCAN-D3 single point, 6 runs (79 to 80 atoms): 9 to 42 s each on 16 vCPUs (AMD EPYC, Intel Xeon).", "HSE06 single point, 6 runs (79 to 80 atoms): 27 to 104 s each on 16 vCPUs (AMD EPYC, Intel Xeon)."]}